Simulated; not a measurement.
{"formula": "Sc2Ir3Al9", "space_group": "Cmcm", "property": "plasma frequency and Fermi velocity", "method": {"name": "r²SCAN", "program": "The DFT code and BoltzTraP2 26.3.1", "known_error": "In our tests on 28 metals, its plasma frequencies missed the measured ones by 13% in the median and were mostly too high, most of all in the magnets Fe and FeSn, at 1.7 and 2.6 times the measured."}, "notes": ["BoltzTraP2 interpolated the bands from 1456 irreducible k-points. The sums over the Fermi surface are at 300 K, without spin–orbit coupling. The plasma frequency is Drude's, unscreened. All electrons are taken to have one mean free path λ, which isn't calculated. Correlations that make electrons heavier are left out."], "structure": {"cell": {"a": 12.848, "b": 7.461, "c": 9.272}, "sites": [["Sc", "8g", 0.1616, 0.1665, 0.25], ["Ir", "4a", 0, 0, 0], ["Ir", "8e", 0.3277, 0, 0], ["Al", "4c", 0, 0.8745, 0.25], ["Al", "8f", 0, 0.3316, 0.0567], ["Al", "8g", 0.1063, 0.554, 0.25], ["Al", "16h", 0.168, 0.1669, 0.5758]], "relaxed_in": "r²SCAN", "starting_structure": "a guess, made by putting other elements into another crystal's structure, and relaxing or resizing it with learned potentials"}, "values": {"plasma_frequency_eV": 3.38, "rms_fermi_velocity_1e5_m_per_s": 4.59, "resistivity_times_mean_free_path_1e-16_ohm_m2": 21.2, "lowest_plasma_frequency_eV": 2.47, "highest_plasma_frequency_eV": 3.82, "resistivity_times_mean_free_path_along_best_axis_1e-16_ohm_m2": 17.0, "resistivity_times_mean_free_path_along_worst_axis_1e-16_ohm_m2": 37.6}, "ground_state": {"method": "r²SCAN", "program": "dft", "energy_above_hull_meV_per_atom": 0, "magnetic_order": "none"}, "notes_on_the_results": {"notes": ["The plasma frequency is 3.82 eV along a, 3.68 along b and 2.47 along c, with a root mean square of 3.38. On their own k-mesh, these sums have 0.33 states per eV and atom at the Fermi level.", "The resistivity times λ is 17.0 × 10⁻¹⁶ Ω m² along a, 17.7 along b and 37.6 along c, with a harmonic mean of 21.2."]}, "run_times": {"this_property": ["r²SCAN single point with band energies, 10 runs (28 atoms, 135 k-points): from 17 s (bands at 37 k-points) to 68 s (bands at 728 k-points) on 16 vCPUs (AMD EPYC), summing to 7.2 min.", "BoltzTraP2, band interpolation and Boltzmann transport, 5 runs (28 atoms): from 2 s (6 bands, 37 irreducible k-points) to 13 s (7 bands, 1,456 irreducible k-points) on 4 vCPUs (AMD EPYC), summing to 24 s.", "Together these used 2.0 vCPU-hours."]}}